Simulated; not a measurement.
{"what": "One Ne atom of 25 eV hits a rearranged form of bare β-Si₃N₄(0001), along the normal, as an ion from a plasma would", "aimed_at": "a point 0.1 Å from the highest Si atom", "series": "Other records change one of the energy, the projectile, the angle, the aim and the surface.", "method": "Born–Oppenheimer dynamics on r²SCAN forces from plane-wave PAW DFT in VASP, at a cutoff of 400 eV, with the PAW files Si_GW, N_GW_new, H_GW and Ne_GW, the Γ point, Gaussian smearing of 0.08 eV and no dipole correction. Our script moved the atoms by velocity Verlet, with a varying time step. The slab was relaxed in r²SCAN, to forces of 0.02 eV/Å, and starts at rest, with no thermal or zero-point motion. The Ne arrives as a neutral atom with 25 eV far from the surface, and stands for an ion that has been neutralised on its way in. The atoms at the slab's back are on weak springs, with friction and a mass of at least 16 daltons, so that they take up the shock as a deep solid would. Atoms over 4.9 Å to the side of the first contact have a weaker friction, which takes up what would have spread sideways, unless the projectile has touched them or they're off their sites. Spin-polarised states are tried as atoms come loose. They're also tried every 70 steps while a bond is broken. If a trial's state is lower, and the atom or group that gains the moment is loose, that gets the difference back as motion, having been pulled back by too high a state. Otherwise the difference is lost. Whatever comes clear of the slab is taken out of the cell, and its energy is corrected for the rest of its way by calculating it and the slab apart. The run ends 60 fs after the last atom had 1 eV or was on its way out, or at a limit of time or steps. It goes on for up to 510 fs after the hardest collision while a halogen, or a projectile heavier than He, is driven in and most of the energy is potential, since it may then rebound. If a bond has changed, an atom other than H is over 2 Å from its place, or the slab has gained or lost an atom, it's then relaxed with its back held, which is a sudden quench.", "surface": "The slab was cut from the bulk crystal, with five atomic planes. Its lowest layers are held at the bulk's places, and their cut bonds are capped with H. Its top was annealed with the learned potential PET-MAD-S 1.6, and r²SCAN+rVV10 then chose among several forms. This is the cleaved face, whose threefold Si and twofold N atoms have states in the gap. The crystal's own narrow channels run straight through the slab, to its held back. All that, and any count in its name, describes the surface as it was first made. A further search with nothing added, on learned potentials and then in DFT, found a rearranged form, which is the start here. Its energy against the first, in eV a cell, is -1.51 in r²SCAN+rVV10, -1.93 in RPBE and -1.71 in rev-vdW-DF2. Back bonds broken: 3 Si–N. New ones: 9 Si–N. Pairs of tetrahedra that share an edge, which may be unusually reactive: 9, against 0 at first. A real surface needn't have this form. The cell is Si₄₅N₆₀H₁₈, over 150 Å², and 7.5 Å thick. Here only 60 atoms count as its back, and the rest are free.", "known_errors": "This is one trajectory, and no yield or mean. The first collision changes smoothly with the aim and the energy, but what leaves and what damage stays can change wholly with a shift of a few tenths of an Å, as a real surface's vibrations would bring. The surface is undamaged, where one under a plasma is soon disordered. The electrons stay in their ground state, so an ion's neutralisation energy and any heating of the electrons are left out. Along the part of its path that lies no more than 1 Å outside the slab, Lindhard and Scharff's formula puts the projectile's loss to them at 0.4 eV (2% of its energy), which is only a rough guide for so slow an atom, and ignores the slab's gap, which should lessen it. The usual cells' sizes and frictions were tested with the learned potential NEP89 and a ZBL repulsion, on 780 impacts of Ar at 25 to 75 eV on 13 surfaces, against cells of about 800 to 1,500 atoms, which for the amorphous ones were wider but no deeper. The projectile's fate was the same in 97%, and the energy that it kept differed by a mean 0.4% of the impact's. Where either cell lost an atom off its top, both lost as many in about 70%. The counts of broken bonds differed by 28% of their mean. This sort of impact hasn't been checked against measurements.", "depths": "Depths count down from the host's top, which is the highest atom of its own elements in the slab at rest, outside any loose molecule, and are negative above that. Bonds are judged by distance.", "first_atoms_near_the_line_of_flight_in_r²SCAN": [{"atom": "Si", "depth_Å": 0.61, "off_the_line_by_Å": 0.1, "bonded_to": "4 N", "its_shortest_bond_Å": 1.68, "Bader_charge_e": 3.01}, {"atom": "N", "depth_Å": 0.0, "off_the_line_by_Å": 1.66, "bonded_to": "2 Si", "its_shortest_bond_Å": 1.63, "Bader_charge_e": -2.14}, {"atom": "N", "depth_Å": 0.46, "off_the_line_by_Å": 1.78, "bonded_to": "3 Si", "its_shortest_bond_Å": 1.74, "Bader_charge_e": -2.22}, {"atom": "N", "depth_Å": 0.78, "off_the_line_by_Å": 1.71, "bonded_to": "3 Si", "its_shortest_bond_Å": 1.73, "Bader_charge_e": -2.25}], "outcome_in_r²SCAN": "The Ne is reflected, and keeps 4.89 eV (19.5% of its energy). Nothing else leaves within 191 fs. No bond is left broken or new.", "the_trajectory_in_r²SCAN": {"fs": 191, "steps": 104, "the_projectile's_greatest_depth_Å": -0.34, "its_closest_approaches_Å": {"N": 1.85, "Si": 1.13}, "what_came_clear": [{"what": "Ne", "through": "the top", "clear_after_fs": 56, "kinetic_energy_far_away_eV": 4.89, "degrees_from_the_normal": 23, "turned_by_degrees": 157, "cost_of_the_rest_of_its_way_when_taken_out_eV": 0.02}], "greatest_kinetic_energy_of_one_of_the_slab's_atoms_eV": {"Si": {"in_the_trajectory": 11.04, "from_a_head-on_collision_of_two_free_atoms": 24.33}, "N": {"in_the_trajectory": 5.24, "from_a_head-on_collision_of_two_free_atoms": 24.18}}, "where_the_energy_is_at_the_end_eV": {"the_motion_of_all_that_left": 4.89, "the_motion_of_all_that_stayed": 4.96, "potential_energy": 6.22, "taken_up_by_friction": 9.04, "lost_by_the_total's_error": -0.11}, "some_steps": {"columns": ["fs", "the projectile's depth, Å", "its kinetic energy, eV", "its nearest atom, Å", "the slab's kinetic energy, eV", "the potential energy, eV"], "rows": [[0.8, -2.67, 25.02, "N 3.15", 0.0, -0.02], [5.0, -2.02, 24.89, "N 2.62", 0.0, 0.1], [9.3, -1.38, 23.89, "Si 1.99", 0.01, 1.06], [13.5, -0.76, 18.09, "Si 1.39", 0.25, 6.56], [17.2, -0.39, 3.55, "Si 1.13", 4.87, 16.62], [25.2, -0.5, 3.11, "Si 1.92", 12.54, 9.26], [35.7, -1.09, 4.67, "N 2.54", 8.62, 11.62], [45.1, -1.67, 4.9, "N 3.03", 5.75, 13.84], [54.4, -2.26, 4.91, "N 3.52", 5.03, 13.88], [94.8, null, null, null, 7.74, 8.77], [176.5, null, null, null, 4.9, 6.95]]}}, "the_hardest_collision": {"about": "The step with the greatest force on the projectile, before anything had left. Its potential energy counts from the slab at rest and the projectile far away, and is a single point in each method on r²SCAN's structures.", "fs": 17.2, "depth_Å": -0.39, "nearest_atom": "Si", "distance_Å": 1.13, "the_projectile's_kinetic_energy_eV": 3.55, "potential_energy_eV": {"r²SCAN": 16.62, "r²SCAN+rVV10": 16.54, "PBEsol": 16.63, "RPBE": 17.75}, "the_methods'_spread": "1.21 eV, which is 5% of the impact's energy"}, "starting_structure": {"about": "36 atoms at and beneath the first contact, relaxed in r²SCAN. All places are in Cartesian Å, with x and y from the aim, and z from the host's top. The line of flight crosses x = y = 0 at z = -0.61.", "cell": [[-6.579, 11.395, 0.0], [-13.158, 0.0, 0.0], [0.0, 0.0, 21.5]], "r²SCAN_gap_on_these_k-points_eV": 3.24, "atoms": ["N -1.66 -0.15 0.00", "N 1.42 1.08 -0.46", "N -2.75 2.45 -0.53", "N 3.83 -1.34 -0.53", "Si -0.09 -0.03 -0.61", "Si -2.83 0.76 -0.66", "Si 3.75 -3.03 -0.66", "N 1.02 -1.37 -0.78", "Si 2.49 -0.23 -0.90", "N -0.08 3.37 -1.71", "N -0.08 -4.23 -1.71", "Si 0.83 -2.71 -1.86", "Si 0.83 4.89 -1.86", "N -4.08 0.49 -1.88", "N 2.50 -3.31 -1.88", "N 2.50 4.29 -1.88", "Si -1.80 3.04 -1.93", "Si 4.78 -0.76 -1.93", "Si -1.80 -4.55 -1.93", "Si 0.87 1.90 -1.94", "N 3.69 0.58 -1.99", "N -2.89 -3.22 -1.99", "N -0.31 0.67 -2.19", "N 0.24 -1.99 -3.36", "Si -3.06 -2.25 -3.39", "N 1.83 1.86 -3.40", "Si 3.52 1.55 -3.39", "N -2.30 2.14 -3.40", "N -2.26 -0.73 -3.42", "Si -0.58 -0.43 -3.44", "Si -3.27 0.68 -3.44", "Si 3.31 -3.12 -3.44", "N -0.09 0.39 -4.86", "Si 0.93 1.79 -4.86", "Si 0.56 -2.84 -4.86", "N -0.11 3.16 -4.86"]}, "run_times": ["r²SCAN relaxation in VASP (123 atoms): 603 s on 32 vCPUs (Intel Xeon).", "single points of a free atom or molecule in VASP, in several spin states (r²SCAN) (1 atoms): 35 s on 16 vCPUs (AMD EPYC).", "a leg of a r²SCAN trajectory in VASP (124 atoms): 5,579 s on 32 vCPUs (AMD EPYC).", "single points in VASP (r²SCAN, r²SCAN+rVV10, PBEsol, RPBE), 2 runs (123 to 124 atoms): 179 to 284 s each on 32 vCPUs (AMD EPYC).", "single points of a free atom or molecule in VASP, in several spin states (r²SCAN, r²SCAN+rVV10, PBEsol, RPBE) (1 atoms): 72 s on 16 vCPUs (AMD EPYC).", "r²SCAN relaxation in VASP, after an impact (123 atoms): 1,409 s on 32 vCPUs (AMD EPYC).", "r²SCAN single point in VASP, with Bader's charges by critic2 (123 atoms): 191 s on 32 vCPUs (Intel Xeon)."]}